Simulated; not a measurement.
{"subject": "Diffusion of Ge in place of Al, with one Al vacancy, along the Σ5 (310)[001] symmetric tilt boundary of Al3Sc (L12)", "series": ["Vacancies, alone or with a guest, diffusing along the Σ5 (310)[001] symmetric tilt boundary of Al3Sc (L12), in which the moving element changes", "Diffusion of Ge in place of Al, with one Al vacancy, along grain boundaries of Al3Sc (L12), in which the boundary changes"], "method": "Plane-wave PAW r²SCAN, at a cutoff of 360 eV, with no spin–orbit coupling, zero-point energy, tunnelling or entropy. The periodic cell has 176 sites and one defect, 8.2 Å from its images. Its size is fixed, as are the atoms at its second boundary, 14.6 Å away. The perfect crystal's cell has 108 sites, and meshes that are about as dense. A learned potential proposed the defect's forms and the hops between them, some of several atoms at once, within about 4.5 Å of the boundary. An optimiser of ours then relaxed on r²SCAN's forces the forms that might be lowest, and the forms and saddles of the lowest routes, aiming at 0.03 eV/Å, on 4 k-points and with a Gaussian smearing of 0.25 eV. Those runs had no spin. It passed by those of the host's hops that the potential, corrected by the case's DFT results, put about 0.3 eV or more under their route's top. Hops in which atoms pass from site to site in a ring round the cell, or that take an antisite about half its width from the rest of the defect, were left out. Each relaxed hop was traced from end to end, in steps that move no atom by more than about 1 Å, so a short one may have no points but its ends and its top. No frequencies were calculated. Each energy is a single point on 19 k-points, with a search for lower electronic states, extrapolated from a smearing of 0.15 eV. There the program solves a few k-points and interpolates to the rest, and the search's trials take a coarser mesh. The other methods are such single points on r²SCAN's deciding structures, on 19 k-points, scaled to their own volume of Al3Sc: PBEsol (300 eV, lengths × 0.9961) and RPBE (300 eV, lengths × 1.0128). Lengths, charges and moments are r²SCAN's. A route is a chain of hops that carries Ge on without end, at least partly along the named direction, and its migration barrier is its highest point over that defect's lowest form. A guest and its vacancy or extra atom travel together, within about half the cell's width, so routes on which they part are left out. Of the host's atoms only Al was sent from site to site, so forms and routes with antisites weren't sought, though any that turned up count. They could raise or lower the barrier. Each migration barrier counts from the lowest state in its own cell, so where the boundary binds the mover it can have a higher one than the crystal and still carry more.", "known_errors": "In random cases without a gap, a second search, twice as hard and on another potential, changed the easiest direction's value by 0.03 eV on average (2% of the mean value), and by over 0.1 eV in 4 of 32, and the other direction's by 0.02 eV on average (1% of the mean value), and by over 0.1 eV in 3 of 32. In tests, mostly of metals' grain boundaries, a new search in a cell of about twice the area changed the easiest direction's value by 0.15 eV on average (8% of the mean value), and by over 0.1 eV in 7 of 12, and the other direction's by 0.13 eV on average (6% of the mean value), and by over 0.1 eV in 3 of 11. One ordered boundary or interface at 0 K isn't a real one, which is more disordered and has many routes. ", "lab_check": "Too few measurements could be compared to pass or fail our migration barriers in conducting compounds. The mean error of r²SCAN was 1.56 eV for 3 loosely measured activation energies of guests in films of TiN (205% of their size, with all of ours too high). Such measurements disagree widely, and a film may have open gaps between its grains.", "clean_boundary": {"method": "r²SCAN", "crystal": "L12", "sigma": 5, "disorientation_deg": 36.87, "energy_J_m2": 0.948, "excess_volume_A": 0.36, "work_of_separation_J_m2": 2.34, "roomiest_hole_radius_A": 2.33, "roomiest_hole_radius_in_the_bulk_A": 2.04, "repeat_in_coincidence_cells": 1, "found_by": "A search of 14,203 trials on interatomic potentials, ranked by the learned PET-MAD, varied the grains' slide, the boundary's number of atoms and its repeat, at the crystal's composition. r²SCAN relaxed the lowest candidates, and this is the lowest of those that ended soundly, or the simplest that ties with it."}, "in_the_perfect_crystal": [{"defect": "Ge in place of Al, with one Al vacancy", "searched": {"PET-MAD": {"starts": 30, "forms": 9, "paths": 22}, "r²SCAN": {"forms": 3, "paths": 3, "further_tops_looked_at": 3}}, "forms": [{"form": "A", "Ge": {"neighbours_A": {"Sc": [2.82, 2.82, 2.86, 2.86], "Al": [2.88, 2.88, 2.93, 2.94, 2.95, 2.96, 2.96]}, "next_atom_beyond_those_A": 4.01, "Voronoi_volume_A3": 18.5, "from_the_nearest_Al_site_A": 0.06, "Bader_charge_e": -1.42}, "emptiest_Al_site_before_it_was_emptied": {"neighbours_A": {"Sc": [2.89, 2.89, 2.89, 2.89], "Al": [2.89, 2.89, 2.89, 2.89, 2.89, 2.89, 2.89, 2.89]}, "next_atom_beyond_those_A": 4.09, "Voronoi_volume_A3": 17.1}, "nearest_atom_to_that_site_now_A": 2.83, "Ge_to_that_A": 2.83, "over_the_lowest_form_eV": {"r²SCAN": 0.0}}, {"form": "B", "Ge": {"neighbours_A": {"Sc": [2.81, 2.81, 2.86, 2.86], "Al": [2.91, 2.92, 2.93, 2.93, 2.93, 2.93, 2.96, 2.96]}, "next_atom_beyond_those_A": 4.07, "Voronoi_volume_A3": 17.2, "from_the_nearest_Al_site_A": 0.04, "Bader_charge_e": -1.45}, "emptiest_Al_site_before_it_was_emptied": {"neighbours_A": {"Sc": [2.89, 2.89, 2.89, 2.89], "Al": [2.89, 2.89, 2.89, 2.89, 2.89, 2.89, 2.89, 2.89]}, "next_atom_beyond_those_A": 4.09, "Voronoi_volume_A3": 17.1}, "nearest_atom_to_that_site_now_A": 2.85, "Ge_to_that_A": 4.05, "over_the_lowest_form_eV": {"r²SCAN": 0.27}}], "main_hops": [{"hop": 1, "between_forms": ["A", "A"], "atoms_that_move_A": [["Ge", 2.78]], "Ge_at_the_top": {"neighbours_A": {"Al": [2.51, 2.51, 2.93, 2.94], "Sc": [2.71, 2.71]}, "next_atom_beyond_those_A": 3.51, "Voronoi_volume_A3": 21.3, "Bader_charge_e": -1.47}, "top_over_its_two_ends_eV": {"r²SCAN": [0.94, 0.94]}, "top_over_the_lowest_form_eV": {"r²SCAN": 0.94}}, {"hop": 2, "between_forms": ["A", "B"], "atoms_that_move_A": [["Al", 2.87]], "Al_at_the_top": {"neighbours_A": {"Al": [2.52, 2.52, 2.86, 2.91], "Sc": [2.8, 2.8]}, "next_atom_beyond_those_A": 3.53, "Voronoi_volume_A3": 21.6, "Bader_charge_e": -0.76}, "top_over_its_two_ends_eV": {"r²SCAN": [1.22, 0.94]}, "top_over_the_lowest_form_eV": {"r²SCAN": 1.22}}], "lowest_route_in_any_direction": {"hops_in_a_repeat": 6, "repeat_A": 4.09, "highest_hop": 2, "migration_barrier_eV": {"r²SCAN": 1.22, "PBEsol": 1.15, "RPBE": 1.05}}}], "at_the_boundary": [{"defect": "Ge in place of Al, with one Al vacancy", "searched": {"PET-MAD": {"starts": 292, "forms": 268, "paths": 377}, "r²SCAN": {"forms": 43, "paths": 30, "further_tops_looked_at": 4}}, "forms": [{"form": "A", "Ge": {"height_A": 1.71, "neighbours_A": {"Al": [2.68, 2.81, 2.81, 2.84, 2.84], "Sc": [2.85, 2.85, 2.87, 2.87]}, "next_atom_beyond_those_A": 3.96, "Voronoi_volume_A3": 19.3, "from_the_nearest_Al_site_A": 0.1}, "emptiest_Al_site_before_it_was_emptied": {"height_A": 0.86, "neighbours_A": {"Al": [2.65, 2.7, 2.72, 2.72, 2.72, 2.76, 2.82, 2.82], "Sc": [3.01, 3.01]}, "next_atom_beyond_those_A": 3.91, "Voronoi_volume_A3": 16.8}, "nearest_atom_to_that_site_now_A": 2.57, "Ge_to_that_A": 2.57, "over_the_lowest_form_eV": {"r²SCAN": 0.0}}, {"form": "B", "Ge": {"height_A": 0.58, "neighbours_A": {"Al": [2.69, 2.7, 2.74, 2.75, 2.75, 2.86], "Sc": [2.79, 2.83, 2.88]}, "next_atom_beyond_those_A": 3.89, "Voronoi_volume_A3": 18.2, "from_the_nearest_Al_site_A": 0.12}, "emptiest_Al_site_before_it_was_emptied": {"height_A": 1.24, "neighbours_A": {"Al": [2.75, 2.75, 2.82, 2.82, 2.92, 2.93, 2.94, 2.94, 3.5], "Sc": [2.9, 2.9, 3.22]}, "next_atom_beyond_those_A": 4.06, "Voronoi_volume_A3": 18.1}, "nearest_atom_to_that_site_now_A": 2.63, "Ge_to_that_A": 2.74, "over_the_lowest_form_eV": {"r²SCAN": 0.64}}, {"form": "C", "Ge": {"height_A": 1.34, "neighbours_A": {"Al": [2.7, 2.79, 2.83, 2.84, 2.86, 2.87, 2.91], "Sc": [2.85, 2.85, 3.23]}, "next_atom_beyond_those_A": 3.59, "Voronoi_volume_A3": 18.8, "from_the_nearest_Al_site_A": 0.11}, "emptiest_Al_site_before_it_was_emptied": {"height_A": 0.86, "neighbours_A": {"Al": [2.65, 2.7, 2.72, 2.72, 2.72, 2.76, 2.82, 2.82], "Sc": [3.01, 3.01]}, "next_atom_beyond_those_A": 3.91, "Voronoi_volume_A3": 16.8}, "nearest_atom_to_that_site_now_A": 2.57, "Ge_to_that_A": 2.85, "over_the_lowest_form_eV": {"r²SCAN": 0.71}}, {"form": "D", "Ge": {"height_A": 1.21, "neighbours_A": {"Al": [2.62, 2.62, 2.9, 2.92, 2.96, 3.0, 3.01, 3.04], "Sc": [2.89, 2.92, 3.05]}, "next_atom_beyond_those_A": 3.42, "Voronoi_volume_A3": 17.9, "from_the_nearest_Al_site_A": 0.11}, "emptiest_Al_site_before_it_was_emptied": {"height_A": 0.86, "neighbours_A": {"Al": [2.65, 2.7, 2.72, 2.72, 2.72, 2.76, 2.82, 2.82], "Sc": [3.01, 3.01]}, "next_atom_beyond_those_A": 3.91, "Voronoi_volume_A3": 16.8}, "nearest_atom_to_that_site_now_A": 2.53, "Ge_to_that_A": 4.85, "over_the_lowest_form_eV": {"r²SCAN": 0.87}}, {"form": "E", "Ge": {"height_A": 1.85, "neighbours_A": {"Al": [2.57, 2.7, 2.76, 2.79, 2.96, 3.02, 3.07], "Sc": [2.89, 2.94, 3.09, 3.13]}, "next_atom_beyond_those_A": 4.0, "Voronoi_volume_A3": 18.1, "from_the_nearest_Al_site_A": 0.08}, "emptiest_Al_site_before_it_was_emptied": {"height_A": 1.2, "neighbours_A": {"Al": [2.65, 2.65, 2.91, 2.91, 2.91, 2.92, 2.92, 2.93], "Sc": [2.95, 2.95, 3.15, 3.42]}, "next_atom_beyond_those_A": 3.97, "Voronoi_volume_A3": 17.8}, "nearest_atom_to_that_site_now_A": 2.3, "Ge_to_that_A": 2.91, "over_the_lowest_form_eV": {"r²SCAN": 1.43}}, {"form": "F", "Ge": {"height_A": 0.49, "neighbours_A": {"Al": [2.56, 2.61, 2.74, 2.8], "Sc": [2.77, 2.8, 3.01]}, "next_atom_beyond_those_A": 3.53, "Voronoi_volume_A3": 19.9, "from_the_nearest_Al_site_A": 0.8}, "emptiest_Al_site_before_it_was_emptied": {"height_A": 0.55, "neighbours_A": {"Al": [2.72, 2.74, 2.74, 2.74, 2.75, 2.75, 2.76], "Sc": [2.89, 2.9, 2.9]}, "next_atom_beyond_those_A": 3.92, "Voronoi_volume_A3": 16.5}, "nearest_atom_to_that_site_now_A": 2.16, "Ge_to_that_A": 2.16, "over_the_lowest_form_eV": {"r²SCAN": 1.5}}, {"form": "G", "Ge": {"height_A": 1.13, "neighbours_A": {"Al": [2.68, 2.7, 2.85, 2.98, 3.06, 3.08, 3.08, 3.34], "Sc": [2.8, 2.86, 3.07]}, "next_atom_beyond_those_A": 4.0, "Voronoi_volume_A3": 19.4, "from_the_nearest_Al_site_A": 0.16}, "emptiest_Al_site_before_it_was_emptied": {"height_A": 0.55, "neighbours_A": {"Al": [2.72, 2.74, 2.74, 2.74, 2.75, 2.75, 2.76], "Sc": [2.89, 2.9, 2.9]}, "next_atom_beyond_those_A": 3.92, "Voronoi_volume_A3": 16.5}, "nearest_atom_to_that_site_now_A": 2.57, "Ge_to_that_A": 2.65, "over_the_lowest_form_eV": {"r²SCAN": 1.52}}, {"form": "H", "Ge": {"height_A": 2.92, "neighbours_A": {"Al": [2.7, 2.73, 2.86, 2.86, 2.9, 2.96, 3.1, 3.1], "Sc": [2.85, 2.86, 2.94, 2.94]}, "next_atom_beyond_those_A": 4.02, "Voronoi_volume_A3": 17.1, "from_the_nearest_Al_site_A": 0.06}, "emptiest_Al_site_before_it_was_emptied": {"height_A": 0.55, "neighbours_A": {"Al": [2.72, 2.74, 2.74, 2.74, 2.75, 2.75, 2.76], "Sc": [2.89, 2.9, 2.9]}, "next_atom_beyond_those_A": 3.92, "Voronoi_volume_A3": 16.5}, "nearest_atom_to_that_site_now_A": 2.55, "Ge_to_that_A": 4.93, "over_the_lowest_form_eV": {"r²SCAN": 1.53}}, {"form": "I", "Ge": {"height_A": 2.92, "neighbours_A": {"Al": [2.73, 2.79, 2.82, 2.82, 2.94, 3.0, 3.01, 3.01], "Sc": [2.86, 2.86, 2.96, 2.96]}, "next_atom_beyond_those_A": 4.02, "Voronoi_volume_A3": 17.1, "from_the_nearest_Al_site_A": 0.06}, "emptiest_Al_site_before_it_was_emptied": {"height_A": 2.92, "neighbours_A": {"Al": [2.72, 2.72, 2.87, 2.87, 2.88, 2.9, 2.91, 2.91], "Sc": [2.91, 2.91, 3.05, 3.05]}, "next_atom_beyond_those_A": 3.95, "Voronoi_volume_A3": 17.1}, "nearest_atom_to_that_site_now_A": 2.37, "Ge_to_that_A": 4.09, "over_the_lowest_form_eV": {"r²SCAN": 1.88}}], "main_hops": [{"hop": 1, "between_forms": ["F", "B"], "atoms_that_move_A": [["Ge", 2.13]], "Ge_at_the_top": {"height_A": 0.12, "neighbours_A": {"Al": [2.55, 2.58, 2.73], "Sc": [2.66, 2.76]}, "next_atom_beyond_those_A": 3.25, "Voronoi_volume_A3": 21.1}, "top_over_its_two_ends_eV": {"r²SCAN": [0.06, 0.92]}, "top_over_the_lowest_form_eV": {"r²SCAN": 1.56}}, {"hop": 2, "between_forms": ["one that isn't listed", "C"], "atoms_that_move_A": [["Al", 2.1]], "Al_at_the_top": {"height_A": 1.42, "neighbours_A": {"Ge": [2.61], "Al": [2.61, 2.66, 2.79, 3.19, 3.26, 3.28], "Sc": [2.83, 3.34]}, "next_atom_beyond_those_A": 3.79, "Voronoi_volume_A3": 21.0}, "top_over_the_lowest_form_eV": {"r²SCAN": 1.63}}, {"hop": 3, "between_forms": ["G", "C"], "atoms_that_move_A": [["Al", 2.38]], "Al_at_the_top": {"height_A": 0.43, "neighbours_A": {"Ge": [2.5], "Al": [2.54, 2.6, 2.84]}, "next_atom_beyond_those_A": 3.17, "Voronoi_volume_A3": 20.9}, "top_over_its_two_ends_eV": {"r²SCAN": [0.13, 0.94]}, "top_over_the_lowest_form_eV": {"r²SCAN": 1.65}}, {"hop": 4, "between_forms": ["D", "E"], "atoms_that_move_A": [["Ge", 2.83], ["Al", 2.57]], "Ge_at_the_top": {"height_A": 1.76, "neighbours_A": {"Al": [2.49, 2.55, 2.67, 2.75], "Sc": [2.71, 2.83]}, "next_atom_beyond_those_A": 3.3, "Voronoi_volume_A3": 19.8}, "top_over_its_two_ends_eV": {"r²SCAN": [1.07, 0.51]}, "top_over_the_lowest_form_eV": {"r²SCAN": 1.95}}, {"hop": 5, "between_forms": ["H", "I"], "atoms_that_move_A": [["Al", 2.38]], "Al_at_the_top": {"height_A": 1.58, "neighbours_A": {"Al": [2.57, 2.57, 2.9, 3.01, 3.18], "Sc": [2.81, 2.81]}, "next_atom_beyond_those_A": 3.49, "Voronoi_volume_A3": 20.9}, "top_over_its_two_ends_eV": {"r²SCAN": [0.72, 0.37]}, "top_over_the_lowest_form_eV": {"r²SCAN": 2.25}}], "lowest_route_along_[001]": {"hops_in_a_repeat": 10, "repeat_A": {"[001]": 4.09, "[1-30]": 0.0}, "highest_hop": 3, "migration_barrier_eV": {"r²SCAN": 1.65, "PBEsol": 1.43, "RPBE": 1.37}}, "lowest_route_along_[1-30]": {"hops_in_a_repeat": 42, "repeat_A": {"[001]": 0.0, "[1-30]": 12.92}, "highest_hop": 5, "migration_barrier_eV": {"r²SCAN": 2.25, "PBEsol": 1.99, "RPBE": 1.9}}}], "result": {"in the perfect crystal": {"migration_barrier_eV": {"r²SCAN": 1.22, "PBEsol": 1.15, "RPBE": 1.05}}, "along [001]": {"migration_barrier_eV": {"r²SCAN": 1.65, "PBEsol": 1.43, "RPBE": 1.37}}, "along [1-30]": {"migration_barrier_eV": {"r²SCAN": 2.25, "PBEsol": 1.99, "RPBE": 1.9}}, "segregation_energy_eV_negative_if_bound": {"r²SCAN": -1.65, "PBEsol": -1.55, "RPBE": -1.4}, "easiest_top_over_the_lowest_state_in_the_perfect_crystal_eV": {"r²SCAN": 0.0, "PBEsol": -0.11, "RPBE": -0.03}, "easiest_direction_less_the_perfect_crystal_eV": {"r²SCAN": 0.43, "PBEsol": 0.28, "RPBE": 0.31}, "agreement": "The methods agree on the sign. In r²SCAN, PBEsol and RPBE the migration barrier is higher along the boundary. They span 0.15 eV, or 35% of the largest.", "with_the_segregation_energy_counted": {"about": "That difference plus the segregation energy is the change in the activation energy of the flux that this defect carries, while it's dilute and in equilibrium with the perfect crystal. A strongly bound one soon fills its sites, and then gains less. Another defect may carry more.", "easiest_direction_less_the_perfect_crystal_eV": {"r²SCAN": -1.22, "PBEsol": -1.27, "RPBE": -1.08}, "agreement": "The methods agree on the sign. In r²SCAN, PBEsol and RPBE that flux has a lower activation energy along the boundary. They span 0.19 eV, or 15% of the largest."}, "log10_rates": {"about": "The common logarithm of (kT/h) exp(−E/kT), per second, with that migration barrier as E. The prefactor is assumed, and entropies and correlation are left out, so it may be off by a few powers of ten. It's for a defect that is already there.", "at_100_C": {"easiest direction": {"r²SCAN": -9.4, "PBEsol": -6.4, "RPBE": -5.6, "spread": 3.8}, "perfect crystal": {"r²SCAN": -3.6, "PBEsol": -2.6, "RPBE": -1.3, "spread": 2.3}}, "at_400_C": {"easiest direction": {"r²SCAN": 0.8, "PBEsol": 2.4, "RPBE": 2.9, "spread": 2.1}, "perfect crystal": {"r²SCAN": 4.0, "PBEsol": 4.5, "RPBE": 5.3, "spread": 1.3}}}}, "structures": {"of": "Ge in place of Al, with one Al vacancy, at the boundary, relaxed in r²SCAN", "cell_A": [[8.1732, 0.0, 0.0], [4.0866, 12.923, 0.0], [0.0, 0.0, 29.1493]], "boundary_at_z_A": 14.57, "symbols": "Sc Sc Sc Sc Sc Sc Al Al Al Al Al Al Al Al Al Al Al Al Al Al Al Al Al Al Sc Sc Sc Sc Sc Sc Sc Sc Sc Sc Sc Sc Sc Sc Sc Sc Sc Sc Sc Sc Sc Sc Sc Sc Sc Sc Sc Sc Sc Sc Sc Sc Sc Sc Sc Sc Sc Sc Al Al Al Al Al Al Al Al Al Al Al Al Al Al Al Al Al Al Al Al Al Al Al Al Al Al Al Al Al Al Al Al Al Al Al Al Al Al Al Al Al Al Al Al Al Al Al Al Al Al Al Al Al Al Al Al Al Al Al Al Al Al Al Al Al Al Al Al Al Al Al Al Al Al Al Al Al Al Al Al Al Al Al Al Al Al Al Al Al Al Al Al Al Al Al Al Al Al Al Al Al Al Al Al Al Al Al Al Al Al Al Al Ge", "lowest_form_A": [[3.06, 11.27, 1.95], [1.02, 10.69, 28.38], [1.02, 3.98, 28.72], [7.15, 11.27, 1.95], [5.11, 10.69, 28.38], [5.11, 3.98, 28.72], [3.06, 8.68, 0.65], [3.06, 2.18, 0.86], [1.02, 6.67, 1.2], [1.02, 0.28, 1.24], [3.06, 4.71, 1.86], [3.06, 8.88, 27.26], [3.06, 2.26, 27.37], [3.06, 12.73, 28.6], [3.06, 6.12, 28.77], [7.15, 8.68, 0.65], [7.15, 2.18, 0.86], [5.11, 6.67, 1.2], [5.11, 0.28, 1.24], [7.15, 4.71, 1.86], [7.15, 8.88, 27.26], [7.15, 2.26, 27.37], [7.15, 12.73, 28.6], [7.15, 6.12, 28.77], [3.07, 7.35, 3.22], [3.07, 3.51, 4.55], [3.06, 12.53, 5.8], [3.07, 8.64, 7.12], [3.06, 4.76, 8.43], [3.07, 0.86, 9.7], [3.04, 9.94, 10.94], [3.07, 6.0, 12.4], [3.08, 2.18, 13.81], [3.03, 9.02, 14.13], [1.02, 1.69, 16.51], [1.02, 5.61, 17.77], [1.02, 9.44, 19.09], [1.02, 0.41, 20.36], [1.02, 4.29, 21.67], [1.02, 8.16, 22.98], [1.02, 12.04, 24.24], [1.02, 2.97, 25.48], [1.02, 6.9, 26.94], [7.15, 7.35, 3.22], [7.15, 3.51, 4.55], [7.15, 12.53, 5.8], [7.15, 8.64, 7.12], [7.15, 4.76, 8.43], [7.15, 0.86, 9.7], [7.18, 9.94, 10.94], [7.15, 6.01, 12.4], [7.13, 2.18, 13.81], [7.18, 9.02, 14.13], [5.11, 1.68, 16.5], [5.11, 5.6, 17.78], [5.11, 9.44, 19.1], [5.11, 0.4, 20.34], [5.11, 4.29, 21.67], [5.11, 8.16, 22.99], [5.11, 12.04, 24.24], [5.11, 2.97, 25.48], [5.11, 6.9, 26.94], [1.02, 9.31, 2.44], [1.02, 2.92, 2.51], [3.07, 0.92, 3.26], [1.02, 11.9, 3.86], [1.02, 5.42, 3.86], [3.06, 9.94, 4.49], [1.02, 8.0, 5.16], [1.02, 1.55, 5.16], [3.06, 6.07, 5.82], [1.02, 10.58, 6.44], [1.02, 4.13, 6.48], [3.07, 2.18, 7.12], [1.02, 0.24, 7.75], [1.02, 6.7, 7.76], [3.06, 11.22, 8.38], [1.02, 9.27, 9.05], [1.02, 2.82, 9.08], [3.06, 7.33, 9.76], [1.02, 11.87, 10.33], [1.02, 5.43, 10.38], [3.06, 3.41, 11.03], [1.02, 1.49, 11.67], [1.02, 8.0, 11.73], [3.07, 12.45, 12.35], [1.02, 4.0, 12.7], [1.02, 0.18, 14.06], [1.02, 6.87, 14.21], [1.02, 4.29, 15.21], [3.06, 6.29, 15.78], [3.07, 12.64, 15.85], [1.02, 8.32, 16.4], [3.06, 3.64, 16.99], [3.03, 10.07, 17.05], [1.02, 11.98, 17.7], [3.07, 1.05, 18.41], [3.06, 7.54, 18.39], [1.02, 3.01, 19.05], [3.06, 4.94, 19.7], [3.06, 11.39, 19.7], [1.02, 6.87, 20.37], [3.07, 2.35, 21.0], [3.07, 8.8, 21.03], [1.02, 10.74, 21.67], [3.06, 12.67, 22.3], [3.06, 6.22, 22.3], [1.02, 1.7, 22.94], [3.06, 3.65, 23.61], [3.07, 10.09, 23.63], [1.02, 5.58, 24.31], [3.07, 1.04, 24.87], [3.07, 7.47, 24.93], [1.02, 9.49, 25.58], [3.06, 11.41, 26.22], [3.06, 4.87, 26.33], [1.02, 0.45, 26.89], [5.11, 9.31, 2.43], [5.11, 2.92, 2.51], [7.15, 0.92, 3.26], [5.11, 11.9, 3.86], [5.11, 5.42, 3.86], [7.15, 9.94, 4.49], [5.11, 8.0, 5.16], [5.11, 1.55, 5.17], [7.15, 6.07, 5.82], [5.11, 10.58, 6.45], [5.11, 4.13, 6.48], [7.15, 2.18, 7.12], [5.11, 0.25, 7.75], [5.11, 6.7, 7.76], [7.15, 11.22, 8.38], [5.11, 9.27, 9.07], [5.11, 2.82, 9.09], [7.15, 7.33, 9.76], [5.11, 11.86, 10.31], [5.11, 5.44, 10.38], [7.15, 3.41, 11.03], [5.11, 1.46, 11.7], [5.11, 8.06, 11.77], [7.15, 12.45, 12.35], [5.11, 4.0, 12.69], [5.11, 10.64, 12.79], [5.11, 0.06, 14.1], [5.11, 6.86, 14.21], [5.11, 4.29, 15.21], [5.11, 10.75, 15.45], [7.15, 6.29, 15.78], [7.14, 12.64, 15.85], [5.11, 8.26, 16.45], [7.15, 3.64, 16.99], [7.19, 10.07, 17.05], [5.11, 12.04, 17.83], [7.15, 1.05, 18.41], [7.16, 7.54, 18.39], [5.11, 3.0, 19.05], [7.15, 4.94, 19.71], [7.16, 11.39, 19.7], [5.11, 6.87, 20.38], [7.15, 2.35, 21.0], [7.15, 8.8, 21.03], [5.11, 10.74, 21.67], [7.15, 12.67, 22.29], [7.15, 6.22, 22.31], [5.11, 1.7, 22.93], [7.15, 3.65, 23.61], [7.15, 10.09, 23.63], [5.11, 5.58, 24.31], [7.15, 1.04, 24.87], [7.15, 7.47, 24.93], [5.11, 9.49, 25.58], [7.15, 11.41, 26.22], [7.15, 4.87, 26.33], [5.11, 0.45, 26.89], [1.02, 10.6, 12.87]], "top_of_the_easiest_route_A": [[3.06, 11.27, 1.95], [1.02, 10.69, 28.38], [1.02, 3.98, 28.72], [7.15, 11.27, 1.95], [5.11, 10.69, 28.38], [5.11, 3.98, 28.72], [3.06, 8.68, 0.65], [3.06, 2.18, 0.86], [1.02, 6.67, 1.2], [1.02, 0.28, 1.24], [3.06, 4.71, 1.86], [3.06, 8.88, 27.26], [3.06, 2.26, 27.37], [3.06, 12.73, 28.6], [3.06, 6.12, 28.77], [7.15, 8.68, 0.65], [7.15, 2.18, 0.86], [5.11, 6.67, 1.2], [5.11, 0.28, 1.24], [7.15, 4.71, 1.86], [7.15, 8.88, 27.26], [7.15, 2.26, 27.37], [7.15, 12.73, 28.6], [7.15, 6.12, 28.77], [3.06, 7.35, 3.22], [3.06, 3.51, 4.55], [3.06, 12.53, 5.79], [3.06, 8.64, 7.11], [3.06, 4.76, 8.43], [3.05, 0.86, 9.7], [3.04, 9.92, 10.89], [3.05, 5.98, 12.4], [3.09, 2.19, 13.81], [3.08, 8.97, 14.14], [1.01, 1.64, 16.49], [1.03, 5.6, 17.78], [1.04, 9.44, 19.09], [1.03, 0.4, 20.36], [1.03, 4.29, 21.67], [1.03, 8.15, 22.99], [1.03, 12.04, 24.24], [1.02, 2.97, 25.48], [1.02, 6.9, 26.94], [7.15, 7.35, 3.22], [7.15, 3.51, 4.54], [7.15, 12.53, 5.8], [7.15, 8.64, 7.11], [7.15, 4.76, 8.43], [7.15, 0.86, 9.7], [7.15, 9.93, 10.91], [7.16, 5.98, 12.4], [7.12, 2.19, 13.79], [7.11, 8.99, 14.15], [5.12, 1.7, 16.52], [5.11, 5.59, 17.77], [5.11, 9.43, 19.09], [5.12, 0.4, 20.36], [5.11, 4.29, 21.67], [5.11, 8.15, 22.99], [5.11, 12.04, 24.24], [5.11, 2.98, 25.48], [5.11, 6.9, 26.94], [1.02, 9.31, 2.43], [1.02, 2.92, 2.51], [3.06, 0.92, 3.26], [1.02, 11.9, 3.85], [1.02, 5.42, 3.86], [3.06, 9.94, 4.49], [1.02, 8.0, 5.15], [1.02, 1.55, 5.16], [3.06, 6.07, 5.82], [1.02, 10.58, 6.44], [1.02, 4.13, 6.48], [3.06, 2.18, 7.13], [1.02, 0.26, 7.74], [1.02, 6.7, 7.75], [3.06, 11.23, 8.37], [1.01, 9.27, 9.04], [1.01, 2.81, 9.11], [3.06, 7.32, 9.75], [1.01, 11.88, 10.34], [1.01, 5.43, 10.38], [3.06, 3.4, 11.03], [1.01, 1.4, 11.76], [1.01, 8.03, 11.77], [3.09, 12.42, 12.38], [1.02, 3.94, 12.69], [1.02, 10.63, 12.79], [1.01, 6.84, 14.21], [1.02, 4.26, 15.21], [1.03, 10.71, 15.45], [3.07, 6.27, 15.77], [1.02, 8.24, 16.45], [3.06, 3.63, 16.99], [3.12, 10.07, 17.04], [1.0, 12.03, 17.84], [3.06, 1.04, 18.42], [3.07, 7.54, 18.4], [1.03, 3.0, 19.05], [3.07, 4.94, 19.71], [3.08, 11.38, 19.71], [1.03, 6.87, 20.38], [3.07, 2.35, 21.0], [3.07, 8.8, 21.03], [1.03, 10.74, 21.67], [3.07, 12.67, 22.3], [3.07, 6.22, 22.31], [1.03, 1.7, 22.94], [3.07, 3.64, 23.61], [3.07, 10.09, 23.64], [1.02, 5.58, 24.31], [3.07, 1.03, 24.87], [3.07, 7.47, 24.93], [1.02, 9.49, 25.59], [3.07, 11.41, 26.22], [3.07, 4.87, 26.34], [1.02, 0.45, 26.89], [5.11, 9.31, 2.43], [5.11, 2.92, 2.51], [7.15, 0.92, 3.26], [5.11, 11.9, 3.86], [5.11, 5.42, 3.86], [7.15, 9.94, 4.49], [5.11, 8.0, 5.15], [5.11, 1.55, 5.17], [7.15, 6.07, 5.82], [5.1, 10.58, 6.44], [5.1, 4.13, 6.48], [7.15, 2.18, 7.13], [5.1, 0.25, 7.75], [5.1, 6.7, 7.75], [7.14, 11.22, 8.37], [5.1, 9.26, 9.04], [5.1, 2.82, 9.08], [7.14, 7.33, 9.76], [5.1, 11.86, 10.3], [5.1, 5.43, 10.38], [7.14, 3.4, 11.02], [5.1, 1.49, 11.66], [5.1, 8.02, 11.76], [7.1, 12.41, 12.41], [5.1, 4.01, 12.68], [5.08, 10.57, 12.69], [5.1, 0.16, 14.02], [5.11, 6.84, 14.2], [5.12, 4.26, 15.2], [5.0, 11.62, 15.0], [7.15, 6.27, 15.78], [7.22, 12.67, 15.85], [5.11, 8.33, 16.39], [7.16, 3.65, 17.0], [7.11, 10.05, 17.04], [5.16, 11.99, 17.82], [7.17, 1.07, 18.46], [7.15, 7.53, 18.4], [5.11, 3.01, 19.06], [7.15, 4.94, 19.71], [7.16, 11.37, 19.72], [5.11, 6.87, 20.37], [7.16, 2.35, 21.01], [7.16, 8.8, 21.03], [5.11, 10.74, 21.67], [7.16, 12.67, 22.3], [7.16, 6.22, 22.31], [5.11, 1.7, 22.94], [7.16, 3.65, 23.61], [7.16, 10.09, 23.64], [5.11, 5.58, 24.31], [7.16, 1.03, 24.87], [7.16, 7.47, 24.93], [5.11, 9.49, 25.59], [7.15, 11.41, 26.22], [7.15, 4.87, 26.34], [5.11, 0.45, 26.89], [2.97, 12.8, 15.88]]}, "run_times": ["search for forms and paths on the learned potential PET-MAD, 2 runs (175 atoms): 45 to 2,891 s each on 16 vCPUs (AMD EPYC, Intel Xeon).", "r²SCAN relaxations of forms, paths and saddles in the DFT code, 17 runs (175 atoms): 11 to 117 s each on one H100.", "force constants on the learned potential PET-MAD, from which DFT's optimiser starts, 15 runs (175 atoms): 61 to 620 s each on 8 vCPUs (AMD EPYC, Intel Xeon).", "search for forms and paths on the learned potential PET-MAD, 12 runs (107 to 175 atoms): 3 to 779 s each on 8 vCPUs (AMD EPYC, AMD EPYC 9755, Intel Xeon).", "r²SCAN single point, with a search for lower electronic states, in the DFT code, 14 runs (175 atoms): 34 to 50 s each on one H100.", "PBEsol stresses of the perfect crystal, for its lattice, in the DFT code (4 atoms): 5 s on 16 vCPUs (AMD EPYC).", "PBEsol single point, with a search for lower electronic states, in the DFT code, 4 runs (175 atoms): 20 to 26 s each on one H100.", "RPBE stresses of the perfect crystal, for its lattice, in the DFT code (4 atoms): 5 s on 16 vCPUs (AMD EPYC).", "RPBE single point, with a search for lower electronic states, in the DFT code, 4 runs (175 atoms): 20 to 26 s each on one H100.", "r²SCAN single point, with a search for lower electronic states, in the DFT code (176 atoms): 498 s on 16 vCPUs (Intel Xeon).", "PBEsol single point, with a search for lower electronic states, in the DFT code (176 atoms): 22 s on one H200.", "RPBE single point, with a search for lower electronic states, in the DFT code (176 atoms): 19 s on one H200.", "r²SCAN relaxations of forms, paths and saddles in the DFT code, 4 runs (107 atoms): 92 to 424 s each on 8 vCPUs (AMD EPYC 9755).", "r²SCAN single point, with a search for lower electronic states, in the DFT code, 5 runs (107 to 108 atoms): 249 to 385 s each on 8 vCPUs (AMD EPYC 9755, Intel Xeon).", "PBEsol single point, with a search for lower electronic states, in the DFT code, 3 runs (107 to 108 atoms): 85 to 91 s each on 8 vCPUs (AMD EPYC, AMD EPYC 9755).", "RPBE single point, with a search for lower electronic states, in the DFT code, 3 runs (107 to 108 atoms): 91 to 99 s each on 8 vCPUs (AMD EPYC, AMD EPYC 9755)."]}